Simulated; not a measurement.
{"series": "Wet etching by NH₂O⁻, with 3 further water molecules: Si–Si bonds of a centre with OH in cages cut from silicon", "what_changes": "the site", "about": "These values are gathered from the members' own records, and the series may have further members that aren't given here. A pair of members is compared in the methods that have both. The methods disagree on it if two put it in opposite orders, each by more than any stated margin, and it's otherwise too close to tell if one is within that margin. Signs are counted likewise. A percentage is null where the mean size is within the margin. Agreement between methods doesn't show that they're right.", "quantities": [{"quantity": "the free-energy barrier at 25 °C, in kJ/mol, as the largest rise from the separate reactants, their complex or an intermediate", "methods_and_checks": ["Each cluster is a free molecule, whose name gives the bond that breaks after a dash, or as atoms 1 and 2 of its SMILES, and one step's rate isn't a film's etch rate. The functionals' values are def2-TZVPD single points by PySCF 2.15.1, in SMD water unless another continuum is named, on B3LYP-D4's structures, which a learned potential proposed, and with B3LYP-D4's vibrations. Any CCSD(T) is Psi4 1.11's DLPNO, with MP2's correction to the basis limit and ωB97M-V's solvation. The separate reactants are the cluster alone, and the etchant with its waters, each at 1 mol/L but for water, which is pure. Every method's barrier is along the path whose top is the lowest found by ωB97M-V, though it may start from a minimum beside that path, and every method's highest free energy is on that same path, which needn't be the lowest by the other methods. These calculations missed their check against measurements. ωB97M-V's barriers are 13 kJ/mol (17%) off on average for molecules in water, and order 49 of 53 clearly different pairs rightly, but its differences are about as far off as the measured ones are large. Against films' etch rates it's 27 kJ/mol (30%) off for Si, Ge and their compounds, and 44 (54%) too low for metals' oxides. It orders only 24 of 35 clear pairs of films rightly, and wrongly makes nitride faster than silica in dilute HF, and Ge slower than Si in H₂O₂."], "members": [{"member": "Si(OH)–Si at a corner of a ten-atom cage cut from silicon and capped with H, as on a (111) face", "note": "Associative.", "ωB97M-V": 38.7, "PBE0-D3(BJ)": 53.2, "r²SCAN-D4": 48.8, "LC-ωPBE-D3(BJ)": 60.8, "ωB97M-V in C-PCM": 42.7}, {"member": "Si(OH)₂–Si on an edge of a ten-atom cage cut from silicon and capped with H, as on a (100) face", "note": "Associative.", "ωB97M-V": 43.7, "PBE0-D3(BJ)": 51.1, "r²SCAN-D4": 43.6, "LC-ωPBE-D3(BJ)": 48.6, "ωB97M-V in C-PCM": 42.8}], "agreement": {"margin": 4.0, "all methods": {"on_each_member's_sign": {"agree": 2, "disagree": 0}, "on_each_pair's_order": {"agree": 0, "disagree": 1}}, "PBE0-D3(BJ) against ωB97M-V": {"on_each_member's_sign": {"agree": 2, "disagree": 0}, "on_each_pair's_order": {"agree": 0, "disagree": 0, "too_close_to_tell": 1}, "mean_difference": 10.9, "mean_absolute_difference_as_percent_of_the_mean_size": 26.6, "mean_absolute_difference_in_changes_between_members_as_percent_of_their_mean_size": 142.0}, "r²SCAN-D4 against ωB97M-V": {"on_each_member's_sign": {"agree": 2, "disagree": 0}, "on_each_pair's_order": {"agree": 0, "disagree": 1}, "mean_difference": 5.0, "mean_absolute_difference_as_percent_of_the_mean_size": 12.4, "mean_absolute_difference_in_changes_between_members_as_percent_of_their_mean_size": 204.0}, "LC-ωPBE-D3(BJ) against ωB97M-V": {"on_each_member's_sign": {"agree": 2, "disagree": 0}, "on_each_pair's_order": {"agree": 0, "disagree": 1}, "mean_difference": 13.5, "mean_absolute_difference_as_percent_of_the_mean_size": 32.8, "mean_absolute_difference_in_changes_between_members_as_percent_of_their_mean_size": 344.0}, "ωB97M-V in C-PCM against ωB97M-V": {"on_each_member's_sign": {"agree": 2, "disagree": 0}, "on_each_pair's_order": {"agree": 0, "disagree": 0, "too_close_to_tell": 1}, "mean_difference": 1.55, "mean_absolute_difference_as_percent_of_the_mean_size": 5.9, "mean_absolute_difference_in_changes_between_members_as_percent_of_their_mean_size": 98.0}}}, {"quantity": "the path's highest free energy above the separate reactants at 25 °C, in kJ/mol", "methods_and_checks": ["Each cluster is a free molecule, whose name gives the bond that breaks after a dash, or as atoms 1 and 2 of its SMILES, and one step's rate isn't a film's etch rate. The functionals' values are def2-TZVPD single points by PySCF 2.15.1, in SMD water unless another continuum is named, on B3LYP-D4's structures, which a learned potential proposed, and with B3LYP-D4's vibrations. Any CCSD(T) is Psi4 1.11's DLPNO, with MP2's correction to the basis limit and ωB97M-V's solvation. The separate reactants are the cluster alone, and the etchant with its waters, each at 1 mol/L but for water, which is pure. Every method's barrier is along the path whose top is the lowest found by ωB97M-V, though it may start from a minimum beside that path, and every method's highest free energy is on that same path, which needn't be the lowest by the other methods. These calculations missed their check against measurements. ωB97M-V's barriers are 13 kJ/mol (17%) off on average for molecules in water, and order 49 of 53 clearly different pairs rightly, but its differences are about as far off as the measured ones are large. Against films' etch rates it's 27 kJ/mol (30%) off for Si, Ge and their compounds, and 44 (54%) too low for metals' oxides. It orders only 24 of 35 clear pairs of films rightly, and wrongly makes nitride faster than silica in dilute HF, and Ge slower than Si in H₂O₂."], "members": [{"member": "Si(OH)–Si at a corner of a ten-atom cage cut from silicon and capped with H, as on a (111) face", "ωB97M-V": 20.0, "PBE0-D3(BJ)": 30.5, "r²SCAN-D4": 26.3, "LC-ωPBE-D3(BJ)": 44.1, "ωB97M-V in C-PCM": 21.3}, {"member": "Si(OH)₂–Si on an edge of a ten-atom cage cut from silicon and capped with H, as on a (100) face", "ωB97M-V": 19.7, "PBE0-D3(BJ)": 21.7, "r²SCAN-D4": 12.1, "LC-ωPBE-D3(BJ)": 28.8, "ωB97M-V in C-PCM": 15.1}], "agreement": {"margin": 4.0, "all methods": {"on_each_member's_sign": {"agree": 2, "disagree": 0}, "on_each_pair's_order": {"agree": 0, "disagree": 0, "too_close_to_tell": 1}}, "PBE0-D3(BJ) against ωB97M-V": {"on_each_member's_sign": {"agree": 2, "disagree": 0}, "on_each_pair's_order": {"agree": 0, "disagree": 0, "too_close_to_tell": 1}, "mean_difference": 6.25, "mean_absolute_difference_as_percent_of_the_mean_size": 31.5, "mean_absolute_difference_in_changes_between_members_as_percent_of_their_mean_size": null}, "r²SCAN-D4 against ωB97M-V": {"on_each_member's_sign": {"agree": 2, "disagree": 0}, "on_each_pair's_order": {"agree": 0, "disagree": 0, "too_close_to_tell": 1}, "mean_difference": -0.65, "mean_absolute_difference_as_percent_of_the_mean_size": 35.0, "mean_absolute_difference_in_changes_between_members_as_percent_of_their_mean_size": null}, "LC-ωPBE-D3(BJ) against ωB97M-V": {"on_each_member's_sign": {"agree": 2, "disagree": 0}, "on_each_pair's_order": {"agree": 0, "disagree": 0, "too_close_to_tell": 1}, "mean_difference": 16.6, "mean_absolute_difference_as_percent_of_the_mean_size": 83.6, "mean_absolute_difference_in_changes_between_members_as_percent_of_their_mean_size": null}, "ωB97M-V in C-PCM against ωB97M-V": {"on_each_member's_sign": {"agree": 2, "disagree": 0}, "on_each_pair's_order": {"agree": 0, "disagree": 0, "too_close_to_tell": 1}, "mean_difference": -1.65, "mean_absolute_difference_as_percent_of_the_mean_size": 14.9, "mean_absolute_difference_in_changes_between_members_as_percent_of_their_mean_size": null}}}]}